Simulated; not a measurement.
{"formula": "Zr5PtSb3", "space_group": "P6_3/mcm", "property": "Bader charges", "method": {"name": "r²SCAN, with Bader's analysis of the density", "program": "our DFT code", "known_error": "In our tests on over 100 crystals, our DFT code's and VASP's mean charges of an element differed by 0.01 e in the median, and by about 0.3 e at most, in perchlorates, where our DFT code's match a calculation with all the electrons."}, "notes": ["Sites are numbered by element in the order of the structure's list, and are given only where an element's atoms differ by 0.05 e or more.", "A Bader charge is not an oxidation state: in a salt it's usually smaller, and in an alloy it also counts how the atoms share the space.", "Our own script averages the atoms' charges, and gives any maximum of the density on a bond between two like atoms of a non-metal or metalloid to those atoms.", "Electrons between the atoms, as in an electride, count as an atom's unless the density has a maximum there.", "The values leave out spin–orbit coupling."], "values": {"mean_charges_e": {"Zr": 1.25, "Pt": -1.6, "Sb": -1.55}, "charges_of_unlike_sites_e": {"Zr1": 0.94, "Zr2": 1.45}, "mean_basin_volumes_Å3": {"Zr": 16.0, "Pt": 23.4, "Sb": 29.4}}, "structure": {"cell": {"a": 8.728, "c": 5.813}, "sites": [["Zr", "4d", "1/3", "2/3", 0], ["Zr", "6g", 0.2689, 0, 0.25], ["Pt", "2b", 0, 0, 0], ["Sb", "6g", 0.6135, 0, 0.25]], "relaxed_in": "r²SCAN", "starting_structure": "a guess, made by putting other elements into another crystal's structure, and relaxing or resizing it with learned potentials"}, "ground_state": {"method": "r²SCAN", "program": "our DFT code", "energy_above_hull_meV_per_atom": 0, "magnetic_order": "none"}, "run_times": {"this_property": ["Our DFT code, r²SCAN single point with Bader charges (18 atoms, 324 k-points): 16 s on 16 vCPUs (AMD EPYC)."]}}